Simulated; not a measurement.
{"material": "I4mm BaSrTi₂O₆(110) [perovskite (100)] on P4mm BaTiO₃(100)", "family": "junctions of semiconductors and insulators", "design": {"substrate": "BaTiO3", "film": "BaSrTi2O6", "fit": 1}, "method": "One abrupt interface between two stoichiometric slabs in vacuum, at 0 K, with the film strained to the substrate. Indices are on the axes of each space group's standard setting. Each crystal was relaxed beforehand in r²SCAN+rVV10 in VASP. The learned potential PET-MAD ranked its faces and endings, and with D3 chose the arrangement, and but for magnetic metals and some other magnets set the film's thinning and inner displacements and each slab's far face, which DFT holds as they are. r²SCAN+rVV10 in our DFT code (PAW, 480 eV, dipole correction) relaxed up to 6 Å on each side of the interface, and the same atoms of each slab alone, for up to three pairs of endings. The values are those of the pair with the highest work of separation less the cost of its two cuts, which is the potential's less what the bare slabs gain in DFT. Band edges are those of the unstrained bulk crystals in HSE06, plus any spin–orbit shift from r²SCAN in VASP, lined up by the atoms' potentials in each slab's middle, and followed to the interface along any field there.", "check_against_measurements": {"summary": "The valence offsets were compared with published measurements on 103 pairs, whatever face was measured, and the conduction offsets on 40, many of them derived from measured gaps. They were 0.91 and 0.93 eV off (root mean square). Half of the valence offsets were within 0.38 eV, but 19 missed by over 1 eV, and the worst by 3.9 eV. Sorted afterwards, those with a face that is said to be made neutral by a partly filled plane, or with a warning of a field, did no better than predicting no change, and those with a gap of over 6 eV were about 1.2 eV off. The work and the dipole are unchecked. About a fifth of the library was added after this comparison: most of its magnets, ordered alloys and semimetals, every crystal of over 24 atoms, and those with Pr, Nd or a noble gas.", "properties": {"valence offset": {"bar": "missed, with a mean error in a change of 0.92 eV, against a bar of 0.35 and 1.76 for predicting no change", "least_change_taken_as_resolved": "0.95 eV"}, "conduction offset": {"bar": "missed, with a mean error in a change of 0.70 eV, against a bar of 0.35 and 1.42 for predicting no change", "least_change_taken_as_resolved": "0.95 eV"}}}, "known_limit": "Our DFT code often warns that a k-mesh, which is shifted off Γ, lacks the crystal's symmetry. For 107 bulk crystals with that warning, the HSE06 gaps were within 0.1 eV of VASP's. Its effect on the slabs is untested.", "warnings": ["BaSrTi₂O₆ is a small ordered cell, which stands for a crystal whose mixed atoms are usually disordered. Its gap and band edges may differ from a random one's by a few tenths of an eV.", "Nothing tests how far the two crystals would react in time, or whether this interface could be grown. Other faces, endings or oxygen contents can give very different values."], "substrate": {"formula": "BaTiO3", "space_group": "P4mm", "lattice_lengths_A": [3.976, 3.976, 4.038], "face": "(100)", "cells_in_the_ending": 1, "outer_planes_before_relaxing": "TiO₂, BaO at 2.0 Å", "on_the_relaxed_bare_face": "each element's outermost atom lies at a depth of 0.0 Å for O, 0.1 Å for Ti and 1.9 Å for Ba", "hse06_gap_eV": 3.28, "r2scan_rvv10_gap_without_spin_orbit_coupling_eV": 2.21, "spin_orbit_coupling_included": true, "bare_ionisation_energy_eV": 7.46, "bare_electron_affinity_eV": 4.17}, "film": {"formula": "BaSrTi2O6", "space_group": "I4mm", "lattice_lengths_A": [5.577, 5.577, 7.928], "face": "(110)", "cells_in_the_ending": 1, "outer_planes_before_relaxing": "BaSrO₂, Ti₂O₄ at 2.0 Å", "on_the_relaxed_bare_face": "each element's outermost atom lies at a depth of 0.0 Å for O, 0.0 Å for Ba, 0.3 Å for Sr and 1.9 Å for Ti", "note": "The lattice lengths are the unstrained crystal's, and the bare levels the strained film's.", "hse06_gap_eV": 3.31, "r2scan_rvv10_gap_without_spin_orbit_coupling_eV": 2.23, "spin_orbit_coupling_included": true, "bare_ionisation_energy_eV": 4.26, "bare_electron_affinity_eV": 0.95}, "fit": "1 cell of BaSrTi₂O₆(110) on 2 of BaTiO₃(100), with [1-11] along [011], in 32.1 Å² and 100 atoms; the film is strained by +1.9% and +0.8% in the plane and −0.6% along its normal", "values": {"valence_offset_eV": -0.09, "conduction_offset_eV": -0.07, "work_of_separation_J_per_m2": 2.79, "shortest_distance_across_A": 1.95, "interface_dipole_eV": -3.29, "alignment": "between types I and II, as the two conduction edges are nearly level"}, "standard_errors": {}, "definitions": {"valence_offset_eV": "The film's valence edge less the substrate's.", "conduction_offset_eV": "The film's conduction edge less the substrate's.", "work_of_separation_J_per_m2": "The energy to part the interface into two relaxed slabs, with the film still strained.", "shortest_distance_across_A": "The shortest distance between an atom of the substrate and one of the film.", "interface_dipole_eV": "How far joining raises the film's levels against the substrate's, from where a common vacuum level puts them."}, "search": ["the learned potential PET-MAD, with D3's dispersion, relaxed 64 placings of 4 pairs of endings, and has a work of separation of 2.81 J/m² for this one", "BaTiO₃ ends, before relaxing and in one cell of its face, in TiO₂, BaO at 2.0 Å", "BaSrTi₂O₆ ends, before relaxing and in one cell of its face, in BaSrO₂, Ti₂O₄ at 2.0 Å", "BaSrTi₂O₆'s indices are on its ordered cell's axes, and its (110) is the (100) face of its parent perovskite"], "other_endings": ["in the same DFT with BaTiO₃ ending in BaO, TiO₂ at 2.0 Å and BaSrTi₂O₆ ending in Ti₂O₄, BaSrO₂ at 2.0 Å, which ranks 0.13 J/m² behind: valence offset +0.03 eV, conduction offset +0.05 eV, dipole +3.47 eV and work of separation 2.65 J/m², with a bare ionisation energy of 3.83 eV for BaTiO₃, a bare ionisation energy of 7.27 eV for BaSrTi₂O₆ and Ti–O nearest across (its joined cell's furthest atom, of Ti, moved 0.07 Å)", "in the same DFT with BaSrTi₂O₆ ending in Ti₂O₄, BaSrO₂ at 2.0 Å, which ranks 0.22 J/m² behind: valence offset +0.03 eV, conduction offset +0.05 eV, dipole −0.16 eV and work of separation 2.58 J/m², with a bare ionisation energy of 7.27 eV for BaSrTi₂O₆ and O–Ti nearest across (its joined cell's furthest atom, of O, moved 0.24 Å)"], "bonding": "shortest distance across 1.95 Å (O–Ti, the film's atom first); contacts within 1.17 times their covalent radii and 0.7 Å of both atoms' shortest: O–Ti 6.2 per nm² at 1.95–1.96 Å, Sr–O 12.5 per nm² at 2.71–2.86 Å, Ba–O 12.5 per nm² at 2.76–2.86 Å", "structure": {"cell_A": [[3.976, 4.038, 0.0], [-3.976, 4.038, 0.0], [0.0, 0.0, 50.4]], "symbols": "Ba O Ti O O Ba O Ti O O Ba O Ti O O Ba O Ti O O Ba O Ti O O Ba O Ti O O Ba O Ti O O Ba O Ti O O Ba O Ti O O Ba O Ti O O O Ti Ti O O O Ba Sr O O O Ti Ti O O O Ba Sr O O O Ti Ti O O O Ba Sr O O O Ti Ti O O O Ba Sr O O O Ti Ti O O O Ba Sr O O", "substrate_atoms": 50, "positions_from_the_learned_potential_A": [[0.01, 0.02, 6.55], [-2.0, 6.01, 6.51], [2.0, 2.07, 8.4], [1.99, 3.97, 8.41], [-0.01, 1.98, 8.42], [0.0, 0.01, 10.46], [-1.99, 6.01, 10.45], [1.99, 2.09, 12.42], [1.99, 3.95, 12.42], [-0.0, 1.97, 12.42], [-0.0, 0.01, 14.4], [-1.99, 6.01, 14.4], [1.99, 2.09, 16.39], [1.99, 3.95, 16.39], [-0.0, 1.97, 16.39], [-0.0, 0.01, 18.38], [-1.99, 6.01, 18.38], [1.93, 2.1, 20.36], [2.0, 3.95, 20.37], [0.04, 1.97, 20.37], [3.96, 4.06, 22.35], [-1.97, 6.01, 22.35], [1.92, 2.1, 24.34], [1.98, 3.95, 24.36], [0.04, 1.98, 24.36], [0.01, 4.06, 6.55], [1.98, 6.01, 6.51], [-1.97, 2.07, 8.4], [-1.99, 3.97, 8.41], [-0.01, 6.02, 8.42], [0.0, 4.05, 10.46], [1.99, 6.01, 10.45], [-1.99, 2.09, 12.42], [-1.99, 3.95, 12.42], [-0.0, 6.01, 12.42], [-0.0, 4.05, 14.4], [1.99, 6.01, 14.4], [-1.99, 2.09, 16.39], [-1.99, 3.95, 16.39], [-0.0, 6.01, 16.39], [-0.0, 4.05, 18.38], [1.99, 6.01, 18.38], [-2.05, 2.1, 20.36], [-1.98, 3.95, 20.37], [0.04, 6.01, 20.37], [-0.02, 4.06, 22.36], [2.01, 6.01, 22.35], [-2.05, 2.09, 24.34], [-1.95, 3.94, 24.36], [0.04, 5.99, 24.35], [0.08, 1.95, 43.89], [1.91, 2.1, 43.77], [-2.05, 2.1, 43.77], [2.0, 3.9, 43.86], [-1.91, 3.9, 43.86], [0.09, 5.96, 43.89], [3.96, 4.05, 41.99], [-0.04, 4.09, 42.08], [2.01, 5.99, 41.92], [-1.94, 5.98, 41.93], [0.05, 6.0, 39.97], [-2.06, 2.1, 39.95], [1.92, 2.1, 39.95], [-1.97, 3.94, 39.97], [2.02, 3.94, 39.96], [0.05, 1.95, 39.96], [-0.02, 4.05, 38.02], [-0.04, 0.06, 38.02], [-1.97, 5.99, 38.02], [2.03, 5.98, 38.02], [0.05, 1.97, 36.06], [1.92, 2.09, 36.06], [-2.05, 2.09, 36.06], [2.02, 3.95, 36.07], [-1.96, 3.95, 36.05], [0.05, 6.0, 36.06], [3.95, 4.05, 34.1], [-0.04, 4.1, 34.1], [2.0, 5.99, 34.1], [-1.94, 5.98, 34.1], [0.05, 6.0, 32.14], [-2.05, 2.09, 32.14], [1.92, 2.09, 32.14], [-1.96, 3.95, 32.15], [2.02, 3.95, 32.13], [0.05, 1.97, 32.14], [-0.02, 4.06, 30.19], [-0.05, 0.05, 30.19], [-1.97, 5.99, 30.19], [2.04, 5.98, 30.19], [0.05, 1.96, 28.25], [1.92, 2.1, 28.24], [-2.05, 2.1, 28.24], [2.01, 3.94, 28.25], [-1.97, 3.94, 28.24], [0.04, 6.0, 28.24], [3.95, 4.06, 26.29], [-0.05, 4.1, 26.28], [2.01, 5.99, 26.29], [-1.94, 5.98, 26.29]], "relaxed_positions_A": [[0.01, 0.02, 6.55], [-2.0, 6.01, 6.51], [2.0, 2.07, 8.4], [1.99, 3.97, 8.41], [-0.01, 1.98, 8.42], [0.0, 0.01, 10.46], [-1.99, 6.01, 10.45], [1.99, 2.09, 12.42], [1.99, 3.95, 12.42], [0.0, 1.97, 12.42], [0.0, 0.01, 14.4], [-1.99, 6.01, 14.4], [1.99, 2.09, 16.39], [1.99, 3.95, 16.39], [0.0, 1.97, 16.39], [0.0, 0.01, 18.38], [-1.99, 6.01, 18.38], [1.93, 2.1, 20.37], [2.0, 3.95, 20.37], [0.04, 1.97, 20.37], [3.96, 4.05, 22.35], [-1.97, 6.01, 22.35], [1.92, 2.1, 24.34], [1.98, 3.95, 24.36], [0.04, 1.98, 24.35], [0.01, 4.06, 6.55], [1.98, 6.01, 6.51], [-1.97, 2.07, 8.4], [-1.99, 3.97, 8.41], [-0.01, 6.02, 8.42], [0.0, 4.05, 10.46], [1.99, 6.01, 10.45], [-1.99, 2.09, 12.42], [-1.99, 3.95, 12.42], [0.0, 6.01, 12.42], [0.0, 4.05, 14.4], [1.99, 6.01, 14.4], [-1.99, 2.09, 16.39], [-1.99, 3.95, 16.39], [0.0, 6.01, 16.39], [0.0, 4.05, 18.38], [1.99, 6.01, 18.38], [-2.05, 2.1, 20.37], [-1.98, 3.95, 20.37], [0.04, 6.01, 20.37], [-0.02, 4.06, 22.36], [2.01, 6.01, 22.35], [-2.05, 2.09, 24.34], [-1.95, 3.95, 24.36], [0.04, 6.0, 24.35], [0.08, 1.95, 43.9], [1.91, 2.11, 43.78], [-2.06, 2.1, 43.78], [2.0, 3.9, 43.86], [-1.92, 3.9, 43.86], [0.09, 5.97, 43.9], [3.96, 4.05, 42.0], [-0.04, 4.09, 42.08], [2.01, 5.99, 41.93], [-1.94, 5.98, 41.93], [0.05, 6.0, 39.98], [-2.06, 2.1, 39.95], [1.91, 2.1, 39.95], [-1.98, 3.94, 39.97], [2.02, 3.94, 39.96], [0.05, 1.95, 39.97], [-0.02, 4.05, 38.02], [-0.04, 0.06, 38.02], [-1.98, 5.99, 38.03], [2.03, 5.98, 38.03], [0.04, 1.97, 36.07], [1.92, 2.09, 36.06], [-2.06, 2.09, 36.06], [2.02, 3.95, 36.07], [-1.96, 3.95, 36.06], [0.04, 6.01, 36.06], [3.95, 4.05, 34.1], [-0.04, 4.1, 34.1], [2.0, 5.99, 34.11], [-1.94, 5.98, 34.11], [0.04, 6.01, 32.15], [-2.06, 2.09, 32.14], [1.92, 2.09, 32.14], [-1.96, 3.95, 32.15], [2.02, 3.95, 32.14], [0.04, 1.97, 32.14], [-0.02, 4.05, 30.19], [-0.05, 0.06, 30.2], [-1.97, 5.99, 30.19], [2.04, 5.98, 30.19], [0.04, 1.97, 28.24], [1.92, 2.1, 28.24], [-2.05, 2.1, 28.24], [2.0, 3.95, 28.25], [-1.97, 3.95, 28.24], [0.04, 6.01, 28.24], [3.95, 4.05, 26.3], [-0.04, 4.1, 26.28], [2.0, 5.99, 26.29], [-1.94, 5.98, 26.29]], "largest_force_eV_per_A": 0.032}, "run_times": ["structure search with the learned potential PET-MAD and D3 (100 atoms): 322 s on 16 vCPUs (AMD EPYC).", "r²SCAN+rVV10 potentials and edges of a bulk crystal in our DFT code, 2 runs (5 to 10 atoms): 7 to 10 s each on 16 vCPUs (AMD EPYC, Intel Xeon).", "HSE06 band edges of a bulk crystal in our DFT code, 2 runs (5 to 10 atoms): 11 to 14 s each on 16 vCPUs (AMD EPYC, Intel Xeon).", "r²SCAN+rVV10 relaxation of a slab in our DFT code, 7 runs (50 to 100 atoms): 62 to 278 s each on 16 vCPUs (AMD EPYC).", "r²SCAN+rVV10 single point of a slab in our DFT code, 7 runs (50 to 100 atoms): 20 to 80 s each on 16 vCPUs (AMD EPYC, Intel Xeon)."]}